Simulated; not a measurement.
{"material": "I4/mmm CsAuCl₃(100) on Pnma Sb₂S₃(100)", "family": "junctions of semiconductors and insulators", "design": {"substrate": "Sb2S3", "film": "CsAuCl3", "fit": 1}, "method": "One abrupt interface between two stoichiometric slabs in vacuum, at 0 K, with the film strained to the substrate. Indices are on the axes of each space group's standard setting. Each crystal was relaxed beforehand in r²SCAN+rVV10 in VASP. The learned potential PET-MAD ranked its faces and endings, and with D3 chose the arrangement, and but for magnetic metals and some other magnets set the film's thinning and inner displacements and each slab's far face, which DFT holds as they are. r²SCAN+rVV10 in our DFT code (PAW, 480 eV, dipole correction) relaxed up to 6 Å on each side of the interface, and the same atoms of each slab alone, for up to three pairs of endings. The values are those of the pair with the highest work of separation less the cost of its two cuts, which is the potential's less what the bare slabs gain in DFT. Band edges are those of the unstrained bulk crystals in HSE06, plus any spin–orbit shift from r²SCAN in VASP, lined up by the atoms' potentials in each slab's middle, and followed to the interface along any field there.", "check_against_measurements": {"summary": "The valence offsets were compared with published measurements on 103 pairs, whatever face was measured, and the conduction offsets on 40, many of them derived from measured gaps. They were 0.91 and 0.93 eV off (root mean square). Half of the valence offsets were within 0.38 eV, but 19 missed by over 1 eV, and the worst by 3.9 eV. Sorted afterwards, those with a face that is said to be made neutral by a partly filled plane, or with a warning of a field, did no better than predicting no change, and those with a gap of over 6 eV were about 1.2 eV off. The work and the dipole are unchecked. About a fifth of the library was added after this comparison: most of its magnets, ordered alloys and semimetals, every crystal of over 24 atoms, and those with Pr, Nd or a noble gas.", "properties": {"valence offset": {"bar": "missed, with a mean error in a change of 0.92 eV, against a bar of 0.35 and 1.76 for predicting no change", "least_change_taken_as_resolved": "0.95 eV"}, "conduction offset": {"bar": "missed, with a mean error in a change of 0.70 eV, against a bar of 0.35 and 1.42 for predicting no change", "least_change_taken_as_resolved": "0.95 eV"}}}, "known_limit": "Our DFT code often warns that a k-mesh, which is shifted off Γ, lacks the crystal's symmetry. For 107 bulk crystals with that warning, the HSE06 gaps were within 0.1 eV of VASP's. Its effect on the slabs is untested.", "warnings": ["Nothing tests how far the two crystals would react in time, or whether this interface could be grown. Other faces, endings or oxygen contents can give very different values."], "substrate": {"formula": "Sb2S3", "space_group": "Pnma", "lattice_lengths_A": [11.443, 3.839, 11.22], "face": "(100)", "cells_in_the_ending": 1, "outer_planes_before_relaxing": "S, SbS at 0.8 Å, SbS at 1.9 Å, SbS at 2.8 Å", "on_the_relaxed_bare_face": "each element's outermost atom lies at a depth of 0.0 Å for S and 0.7 Å for Sb", "hse06_gap_eV": 1.78, "r2scan_rvv10_gap_without_spin_orbit_coupling_eV": 1.47, "spin_orbit_coupling_included": true, "bare_ionisation_energy_eV": 5.78, "bare_electron_affinity_eV": 4.0}, "film": {"formula": "CsAuCl3", "space_group": "I4/mmm", "lattice_lengths_A": [7.327, 7.327, 10.779], "face": "(100)", "cells_in_the_ending": 1, "outer_planes_before_relaxing": "Cl₂, Cs₂Au₂Cl₂ at 1.7 Å", "on_the_relaxed_bare_face": "each element's outermost atom lies at a depth of 0.0 Å for Cl, 1.6 Å for Au and 1.7 Å for Cs", "note": "The lattice lengths are the unstrained crystal's, and the bare levels the strained film's.", "hse06_gap_eV": 0.84, "r2scan_rvv10_gap_without_spin_orbit_coupling_eV": 0.47, "spin_orbit_coupling_included": true, "bare_ionisation_energy_eV": 6.23, "bare_electron_affinity_eV": 5.39}, "fit": "1 cell of CsAuCl₃(100) on 2 of Sb₂S₃(100), with [010] along [010], in 86.1 Å² and 150 atoms; the film is strained by +4.8% and +4.1% in the plane and −3.0% along its normal", "values": {"valence_offset_eV": -0.36, "conduction_offset_eV": -1.31, "work_of_separation_J_per_m2": 0.3, "shortest_distance_across_A": 3.29, "interface_dipole_eV": 0.09, "alignment": "staggered (type II), with the lower conduction edge in CsAuCl₃ and the higher valence edge in Sb₂S₃"}, "standard_errors": {}, "definitions": {"valence_offset_eV": "The film's valence edge less the substrate's.", "conduction_offset_eV": "The film's conduction edge less the substrate's.", "work_of_separation_J_per_m2": "The energy to part the interface into two relaxed slabs, with the film still strained.", "shortest_distance_across_A": "The shortest distance between an atom of the substrate and one of the film.", "interface_dipole_eV": "How far joining raises the film's levels against the substrate's, from where a common vacuum level puts them."}, "search": ["the learned potential PET-MAD, with D3's dispersion, relaxed 32 placings, and has a work of separation of 0.32 J/m² for this one", "Sb₂S₃ ends, before relaxing and in one cell of its face, in S, SbS at 0.8 Å, SbS at 1.9 Å, SbS at 2.8 Å", "CsAuCl₃ ends, before relaxing and in one cell of its face, in Cl₂, Cs₂Au₂Cl₂ at 1.7 Å"], "other_endings": [], "bonding": "shortest distance across 3.29 Å (Au–S, the film's atom first); contacts within 1.17 times their covalent radii and 0.7 Å of both atoms' shortest: Cs–S 3.5 per nm² at 3.52–3.92 Å, Cs–Sb 1.2 per nm² at 3.97 Å", "structure": {"cell_A": [[7.678, 0.0, 0.0], [0.0, 11.22, 0.0], [0.0, 0.0, 60.48]], "symbols": "S Sb S S Sb Sb S S Sb S S Sb S S Sb Sb S S Sb S S Sb S S Sb Sb S S Sb S S Sb S S Sb Sb S S Sb S S Sb S S Sb Sb S S Sb S S Sb S S Sb Sb S S Sb S S Sb S S Sb Sb S S Sb S S Sb S S Sb Sb S S Sb S Cl Cl Cs Cs Au Au Cl Cl Cl Cl Cl Cl Cs Cs Au Au Cl Cl Cl Cl Cl Cl Cs Cs Au Au Cl Cl Cl Cl Cl Cl Cs Cs Au Au Cl Cl Cl Cl Cl Cl Cs Cs Au Au Cl Cl Cl Cl Cl Cl Cs Cs Au Au Cl Cl Cl Cl Cl Cl Cs Cs Au Au Cl Cl Cl Cl", "substrate_atoms": 80, "positions_from_the_learned_potential_A": [[0.95, 2.08, 6.6], [2.87, 0.43, 7.29], [2.87, 4.95, 7.34], [0.96, 9.77, 8.42], [0.95, 3.83, 8.53], [2.87, 7.6, 9.28], [2.87, 1.31, 9.56], [0.95, 6.25, 10.31], [0.95, 10.8, 10.65], [2.87, 9.02, 11.33], [0.96, 3.47, 12.33], [2.88, 5.22, 12.98], [2.88, 0.68, 13.25], [0.96, 6.98, 14.1], [0.96, 1.95, 14.35], [2.88, 9.27, 15.0], [2.88, 4.24, 15.25], [0.96, 10.54, 16.1], [0.96, 6.0, 16.37], [2.88, 7.75, 17.02], [0.96, 2.14, 18.05], [2.88, 0.39, 18.7], [2.88, 4.93, 18.98], [0.96, 9.85, 19.82], [0.96, 3.66, 20.07], [2.88, 7.56, 20.73], [2.88, 1.37, 20.97], [0.96, 6.29, 21.82], [0.96, 10.83, 22.09], [2.88, 9.08, 22.74], [0.96, 3.27, 23.78], [2.88, 5.07, 24.37], [2.89, 0.6, 24.78], [0.97, 6.86, 25.44], [0.97, 1.92, 25.94], [2.88, 9.33, 26.36], [2.86, 4.09, 26.62], [0.96, 10.43, 27.56], [0.97, 5.94, 27.72], [2.93, 7.65, 28.37], [4.79, 2.08, 6.6], [6.71, 0.43, 7.29], [6.71, 4.95, 7.34], [4.79, 9.77, 8.42], [4.79, 3.83, 8.53], [6.71, 7.6, 9.28], [6.71, 1.31, 9.56], [4.79, 6.25, 10.31], [4.79, 10.8, 10.65], [6.71, 9.02, 11.33], [4.8, 3.47, 12.33], [6.72, 5.22, 12.98], [6.72, 0.68, 13.25], [4.8, 6.98, 14.1], [4.8, 1.95, 14.35], [6.72, 9.27, 15.0], [6.72, 4.24, 15.25], [4.8, 10.54, 16.1], [4.8, 6.0, 16.37], [6.72, 7.75, 17.02], [4.8, 2.14, 18.05], [6.72, 0.39, 18.7], [6.72, 4.93, 18.98], [4.8, 9.85, 19.82], [4.8, 3.66, 20.07], [6.72, 7.56, 20.73], [6.72, 1.37, 20.97], [4.8, 6.29, 21.82], [4.8, 10.83, 22.09], [6.72, 9.08, 22.74], [4.81, 3.3, 23.77], [6.74, 5.06, 24.36], [6.72, 0.59, 24.78], [4.8, 6.82, 25.4], [4.81, 1.86, 25.88], [6.73, 9.35, 26.36], [6.76, 4.1, 26.62], [4.8, 10.49, 27.54], [4.81, 6.03, 27.69], [6.68, 7.65, 28.36], [2.69, 1.41, 53.88], [6.96, 1.39, 53.88], [4.84, 10.05, 52.19], [4.83, 3.98, 52.19], [0.99, 7.02, 52.29], [0.99, 1.4, 52.29], [0.97, 9.32, 52.34], [1.0, 4.72, 52.34], [7.02, 1.4, 50.63], [2.63, 1.4, 50.63], [6.47, 7.01, 50.39], [3.17, 7.02, 50.38], [0.99, 4.25, 48.72], [1.0, 9.78, 48.72], [4.83, 1.4, 48.73], [4.82, 7.01, 48.72], [4.82, 3.72, 48.71], [4.83, 10.3, 48.71], [3.14, 7.02, 47.07], [6.51, 7.01, 47.07], [2.67, 1.4, 46.79], [6.98, 1.4, 46.79], [4.83, 9.83, 45.15], [4.83, 4.2, 45.15], [0.99, 7.01, 45.15], [0.99, 1.4, 45.15], [0.98, 9.34, 45.15], [1.0, 4.69, 45.15], [6.98, 1.41, 43.51], [2.67, 1.4, 43.51], [6.51, 7.01, 43.24], [3.14, 7.01, 43.24], [0.99, 4.22, 41.6], [0.99, 9.81, 41.6], [4.83, 1.4, 41.6], [4.83, 7.01, 41.6], [4.82, 3.73, 41.6], [4.84, 10.3, 41.6], [3.14, 7.02, 39.96], [6.51, 7.01, 39.96], [2.67, 1.4, 39.69], [6.98, 1.4, 39.69], [4.83, 9.83, 38.05], [4.83, 4.2, 38.05], [0.99, 7.01, 38.05], [0.99, 1.4, 38.05], [0.98, 9.34, 38.05], [1.0, 4.69, 38.05], [6.98, 1.41, 36.41], [2.67, 1.4, 36.41], [6.51, 7.01, 36.14], [3.14, 7.01, 36.14], [1.0, 4.25, 34.5], [1.01, 9.83, 34.54], [4.83, 1.38, 34.4], [4.82, 6.99, 34.49], [4.81, 3.71, 34.49], [4.83, 10.29, 34.47], [3.17, 6.98, 32.82], [6.48, 6.96, 32.81], [2.63, 1.42, 32.46], [6.99, 1.42, 32.47], [4.87, 9.9, 31.04], [4.8, 3.94, 31.11], [0.98, 7.12, 30.95], [0.97, 1.54, 30.78], [0.96, 9.43, 31.08], [1.0, 4.8, 30.86], [6.89, 1.71, 29.18], [2.71, 1.73, 29.16]], "relaxed_positions_A": [[0.95, 2.08, 6.6], [2.87, 0.43, 7.29], [2.87, 4.95, 7.34], [0.96, 9.77, 8.42], [0.95, 3.83, 8.53], [2.87, 7.6, 9.28], [2.87, 1.31, 9.56], [0.95, 6.25, 10.31], [0.95, 10.8, 10.65], [2.87, 9.02, 11.33], [0.96, 3.47, 12.33], [2.88, 5.22, 12.98], [2.88, 0.68, 13.25], [0.96, 6.98, 14.1], [0.96, 1.95, 14.35], [2.88, 9.27, 15.0], [2.88, 4.24, 15.25], [0.96, 10.54, 16.1], [0.96, 6.0, 16.37], [2.88, 7.75, 17.02], [0.96, 2.14, 18.05], [2.88, 0.39, 18.7], [2.88, 4.93, 18.98], [0.96, 9.85, 19.82], [0.96, 3.66, 20.07], [2.88, 7.56, 20.73], [2.88, 1.37, 20.97], [0.96, 6.29, 21.82], [0.96, 10.83, 22.09], [2.88, 9.08, 22.74], [0.97, 3.31, 23.76], [2.88, 5.11, 24.35], [2.89, 0.59, 24.76], [0.97, 6.89, 25.45], [0.97, 1.92, 25.87], [2.88, 9.33, 26.41], [2.85, 4.14, 26.61], [0.97, 10.45, 27.57], [0.97, 5.88, 27.68], [2.92, 7.66, 28.4], [4.79, 2.08, 6.6], [6.71, 0.43, 7.29], [6.71, 4.95, 7.34], [4.79, 9.77, 8.42], [4.79, 3.83, 8.53], [6.71, 7.6, 9.28], [6.71, 1.31, 9.56], [4.79, 6.25, 10.31], [4.79, 10.8, 10.65], [6.71, 9.02, 11.33], [4.8, 3.47, 12.33], [6.72, 5.22, 12.98], [6.72, 0.68, 13.25], [4.8, 6.98, 14.1], [4.8, 1.95, 14.35], [6.72, 9.27, 15.0], [6.72, 4.24, 15.25], [4.8, 10.54, 16.1], [4.8, 6.0, 16.37], [6.72, 7.75, 17.02], [4.8, 2.14, 18.05], [6.72, 0.39, 18.7], [6.72, 4.93, 18.98], [4.8, 9.85, 19.82], [4.8, 3.66, 20.07], [6.72, 7.56, 20.73], [6.72, 1.37, 20.97], [4.8, 6.29, 21.82], [4.8, 10.83, 22.09], [6.72, 9.08, 22.74], [4.81, 3.33, 23.77], [6.73, 5.1, 24.35], [6.72, 0.59, 24.76], [4.81, 6.84, 25.43], [4.81, 1.86, 25.84], [6.73, 9.33, 26.41], [6.76, 4.13, 26.61], [4.81, 10.53, 27.56], [4.81, 6.05, 27.73], [6.69, 7.66, 28.4], [2.69, 1.4, 53.88], [6.96, 1.38, 53.88], [4.83, 10.04, 52.19], [4.82, 3.97, 52.2], [0.98, 7.01, 52.29], [0.98, 1.39, 52.3], [0.97, 9.31, 52.34], [1.0, 4.71, 52.35], [7.02, 1.4, 50.63], [2.63, 1.4, 50.63], [6.47, 7.0, 50.4], [3.16, 7.01, 50.39], [0.99, 4.24, 48.72], [0.99, 9.77, 48.72], [4.82, 1.4, 48.73], [4.82, 7.01, 48.72], [4.82, 3.72, 48.71], [4.83, 10.3, 48.71], [3.14, 7.01, 47.07], [6.51, 7.0, 47.07], [2.67, 1.39, 46.8], [6.98, 1.4, 46.8], [4.82, 9.82, 45.16], [4.82, 4.19, 45.16], [0.98, 7.01, 45.16], [0.98, 1.4, 45.16], [0.98, 9.33, 45.16], [0.99, 4.68, 45.16], [6.98, 1.4, 43.52], [2.67, 1.39, 43.52], [6.51, 7.0, 43.25], [3.14, 7.01, 43.25], [0.99, 4.21, 41.6], [0.99, 9.8, 41.61], [4.82, 1.4, 41.61], [4.82, 7.01, 41.61], [4.82, 3.72, 41.61], [4.83, 10.29, 41.61], [3.14, 7.01, 39.97], [6.51, 7.0, 39.97], [2.67, 1.39, 39.69], [6.98, 1.4, 39.69], [4.82, 9.82, 38.05], [4.82, 4.19, 38.05], [0.98, 7.01, 38.05], [0.98, 1.4, 38.05], [0.98, 9.33, 38.05], [0.99, 4.68, 38.05], [6.98, 1.4, 36.41], [2.67, 1.39, 36.41], [6.51, 7.0, 36.14], [3.14, 7.01, 36.14], [0.99, 4.28, 34.5], [0.99, 9.79, 34.54], [4.82, 1.39, 34.48], [4.82, 6.99, 34.5], [4.82, 3.7, 34.53], [4.82, 10.3, 34.48], [3.17, 6.99, 32.84], [6.48, 6.98, 32.84], [2.62, 1.43, 32.48], [7.02, 1.43, 32.49], [4.84, 9.88, 31.01], [4.81, 4.0, 31.13], [0.98, 7.16, 31.01], [0.98, 1.58, 30.83], [0.97, 9.46, 31.13], [0.99, 4.84, 30.93], [6.95, 1.76, 29.24], [2.67, 1.76, 29.23]], "largest_force_eV_per_A": 0.052}, "run_times": ["structure search with the learned potential PET-MAD and D3 (150 atoms): 278 s on 16 vCPUs (AMD EPYC).", "r²SCAN+rVV10 potentials and edges of a bulk crystal in our DFT code, 2 runs (10 to 20 atoms): 6 to 8 s each on 16 vCPUs (AMD EPYC).", "HSE06 band edges of a bulk crystal in our DFT code, 2 runs (10 to 20 atoms): 12 to 18 s each on 16 vCPUs (AMD EPYC).", "r²SCAN+rVV10 relaxation of a slab in our DFT code, 3 runs (70 to 150 atoms): 72 to 988 s each on 16 vCPUs (Intel Xeon).", "r²SCAN+rVV10 single point of a slab in our DFT code, 3 runs (70 to 150 atoms): 67 to 151 s each on 16 vCPUs (AMD EPYC, Intel Xeon)."]}